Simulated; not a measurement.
{"formula": "Y11Mn12C18", "space_group": "I-43m", "property": "a calculation that gave no result", "of": {"calculation": "magnetocrystalline anisotropy", "settings": {"functional": "r2SCAN", "self-consistent": false}}, "method": {"name": "magnetocrystalline anisotropy, for the crystal as relaxed in r²SCAN", "program": "dft"}, "notes": ["The remaining notes are on the crystal's structure and ground state.", "r²SCAN can give a metal moments that are too large, or that the real one lacks, and can choose the wrong order."], "caution": "The crystal's structure or ground state is in some doubt; see the notes after the results.", "structure": {"cell": {"a": 10.227}, "sites": [["Y", "2a", 0, 0, 0], ["Y", "8c", 0.2054, 0.2054, 0.2054], ["Y", "12d", 0.25, 0.5, 0], ["Mn", "24g", 0.0798, 0.0798, 0.7317], ["C", "12e", 0.4318, 0, 0], ["C", "24g", 0.2432, 0.2432, 0.4604]], "relaxed_in": "r²SCAN", "starting_structure": "a guess, made by putting other elements into another crystal's structure, and relaxing or resizing it with learned potentials"}, "ground_state": {"method": "r²SCAN", "program": "dft", "energy_above_hull_meV_per_atom": 0, "magnetic_order": "ferrimagnetic", "kind_of_order_is_decided_in_this_method": false}, "notes_on_the_results": {"notes": ["The anisotropy is not settled, since the spins' response to spin–orbit coupling comes out unstable. An unstable response may be the method's fault, or the calculated collinear order may be no minimum.", "The remaining notes are on the crystal's structure and ground state.", "The magnetic order is undecided, since the runs disagree on how the lowest states rank.", "In its magnetic order, a distortion shifts atoms by up to 0.07 Å, which is averaged out in the structure that is given."]}, "run_times": {"this_calculation": ["r²SCAN single point with force-theorem magnetic anisotropy, stopped by an error, 2 runs (41 atoms, 90 k-points, spin-polarised): 16 to 29 min each on 16 vCPUs (Intel Xeon).", "r²SCAN single point with force-theorem magnetic anisotropy, stopped by an error (41 atoms, 90 k-points, spin-polarised): 20 min on 32 vCPUs (Intel Xeon).", "Together these used 23 vCPU-hours."]}}